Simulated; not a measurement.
{"series": "Ordered monolayers: R = dodecyl; Si(110), with one H on each top Si atom; 3.19 molecules per nm²", "what_changes": "the head", "about": "These values are gathered from the members' own records, and the series may have further members that aren't given here. A pair of members is compared in the methods that have both. The methods disagree on it if two put it in opposite orders, each by more than any stated margin, and it's otherwise too close to tell if one is within that margin. Signs are counted likewise. A percentage is null where the mean size is within the margin. Agreement between methods doesn't show that they're right.", "quantities": [{"quantity": "the energy of the equation, per molecule, in eV", "methods_and_checks": ["Plane-wave PAW DFT in VASP 6.6.1, at 0 K with no vibrations. rev-vdW-DF2 relaxed the structures, and r²SCAN+rVV10, optB88-vdW and BEEF-vdW are single points on those. These calculations missed our marks against measured monolayers, as their changes of work function are off by 69 to 87%, mostly too negative, and their energies are unchecked. A second, harder search of 55 random layers found a packing over 0.1 eV lower for 3 of them, by up to 0.3 eV (16%). It moved their changes of work function, which depend strongly on the packing, by about 0.14 eV (12%) on average, and by up to 1.6 eV."], "members": [{"member": "Si–H* + R–CH=CH₂ → Si–CH₂CH₂R*", "rev-vdW-DF2": -2.26, "r²SCAN+rVV10": -2.32, "optB88-vdW": -2.65, "BEEF-vdW": -1.86}, {"member": "Si–H* + R–C≡CH → Si–CH=CHR*", "rev-vdW-DF2": -2.98, "r²SCAN+rVV10": -3.05, "optB88-vdW": -3.36, "BEEF-vdW": -2.63}], "agreement": {"margin": 0.1, "all methods": {"on_each_member's_sign": {"agree": 2, "disagree": 0}, "on_each_pair's_order": {"agree": 1, "disagree": 0}}, "r²SCAN+rVV10 against rev-vdW-DF2": {"on_each_member's_sign": {"agree": 2, "disagree": 0}, "on_each_pair's_order": {"agree": 1, "disagree": 0}, "mean_difference": -0.065, "mean_absolute_difference_as_percent_of_the_mean_size": 2.5, "mean_absolute_difference_in_changes_between_members_as_percent_of_their_mean_size": 1.4}, "optB88-vdW against rev-vdW-DF2": {"on_each_member's_sign": {"agree": 2, "disagree": 0}, "on_each_pair's_order": {"agree": 1, "disagree": 0}, "mean_difference": -0.385, "mean_absolute_difference_as_percent_of_the_mean_size": 14.7, "mean_absolute_difference_in_changes_between_members_as_percent_of_their_mean_size": 1.4}, "BEEF-vdW against rev-vdW-DF2": {"on_each_member's_sign": {"agree": 2, "disagree": 0}, "on_each_pair's_order": {"agree": 1, "disagree": 0}, "mean_difference": 0.375, "mean_absolute_difference_as_percent_of_the_mean_size": 14.3, "mean_absolute_difference_in_changes_between_members_as_percent_of_their_mean_size": 6.9}}}, {"quantity": "the change of work function, in eV", "methods_and_checks": ["Plane-wave PAW DFT in VASP 6.6.1, at 0 K with no vibrations. rev-vdW-DF2 relaxed the structures, and r²SCAN+rVV10, optB88-vdW and BEEF-vdW are single points on those. These calculations missed our marks against measured monolayers, as their changes of work function are off by 69 to 87%, mostly too negative, and their energies are unchecked. A second, harder search of 55 random layers found a packing over 0.1 eV lower for 3 of them, by up to 0.3 eV (16%). It moved their changes of work function, which depend strongly on the packing, by about 0.14 eV (12%) on average, and by up to 1.6 eV."], "members": [{"member": "Si–H* + R–CH=CH₂ → Si–CH₂CH₂R*", "rev-vdW-DF2": -0.53, "r²SCAN+rVV10": -0.54, "optB88-vdW": -0.53, "BEEF-vdW": -0.52}, {"member": "Si–H* + R–C≡CH → Si–CH=CHR*", "rev-vdW-DF2": -0.76, "r²SCAN+rVV10": -0.78, "optB88-vdW": -0.75, "BEEF-vdW": -0.75}], "agreement": {"margin": 0.3, "all methods": {"on_each_member's_sign": {"agree": 2, "disagree": 0}, "on_each_pair's_order": {"agree": 0, "disagree": 0, "too_close_to_tell": 1}}, "r²SCAN+rVV10 against rev-vdW-DF2": {"on_each_member's_sign": {"agree": 2, "disagree": 0}, "on_each_pair's_order": {"agree": 0, "disagree": 0, "too_close_to_tell": 1}, "mean_difference": -0.015, "mean_absolute_difference_as_percent_of_the_mean_size": 2.3, "mean_absolute_difference_in_changes_between_members_as_percent_of_their_mean_size": null}, "optB88-vdW against rev-vdW-DF2": {"on_each_member's_sign": {"agree": 2, "disagree": 0}, "on_each_pair's_order": {"agree": 0, "disagree": 0, "too_close_to_tell": 1}, "mean_difference": 0.005, "mean_absolute_difference_as_percent_of_the_mean_size": 0.8, "mean_absolute_difference_in_changes_between_members_as_percent_of_their_mean_size": null}, "BEEF-vdW against rev-vdW-DF2": {"on_each_member's_sign": {"agree": 2, "disagree": 0}, "on_each_pair's_order": {"agree": 0, "disagree": 0, "too_close_to_tell": 1}, "mean_difference": 0.01, "mean_absolute_difference_as_percent_of_the_mean_size": 1.6, "mean_absolute_difference_in_changes_between_members_as_percent_of_their_mean_size": null}}}]}